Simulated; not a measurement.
{"material": "amorphous Si₅₈Sc₁₉Y₁₇Ti₆ oxide", "family": "silicate, aluminate and oxynitride glasses", "design": {"Al": 0, "Mg": 0, "Sr": 0, "La": 0, "Y": 17, "Sc": 19, "Ta": 0, "Ti": 6, "nitrogen": 0}, "nominal_atomic_percent": {"Si": 20.57, "Sc": 6.74, "Y": 6.03, "Ti": 2.13, "O": 64.54}, "method": "One small cell of this glass, which a learned potential quenched from the melt. r²SCAN in the DFT code relaxed the atoms without spin, in a cell whose volume the potential had set, and HSE06 was run on the result. A gap lies between a cell's highest filled and lowest empty levels at Γ, so tail and defect states count. The formation energy is from the elements' crystals and O₂ and N₂ molecules, with no correction. The quench is many orders of magnitude faster than any real melt's, and the glass has no hydrogen or pores, so a deposited film may be denser or lighter. This composition may crystallise or unmix when it is really melted.", "check_against_measurements": "None of these values has been checked against measurements.", "atoms_in_the_cell": {"O": 51, "Sc": 5, "Si": 16, "Ti": 2, "Y": 5}, "shows_crystalline_order": false, "formation_energy_ev_per_atom": -3.216, "r2scan_gap_ev": 3.978, "hse06_gap_ev": 5.316, "relaxation": {"converged": true, "steps": 7, "energy_change_ev": -0.147, "largest_force_left_ev_per_angstrom": 0.045}, "structure_from_the_learned_potential": {"cubic_cell_side_angstrom": 10.295, "positions_angstrom": {"O": [[2.147, 9.521, 5.122], [9.172, 6.174, 3.001], [2.672, 6.535, 9.38], [3.242, 2.404, 3.957], [2.522, 3.607, 9.105], [2.206, 1.28, 0.04], [3.63, 9.512, 0.887], [9.498, 3.937, 8.414], [8.616, 7.616, 5.091], [8.004, 2.662, 6.446], [6.99, 2.941, 3.915], [9.653, 1.385, 8.418], [9.834, 7.768, 9.081], [4.422, 9.726, 6.544], [2.081, 8.965, 7.656], [6.504, 7.501, 3.525], [3.115, 7.104, 5.762], [1.146, 3.656, 3.312], [5.671, 8.137, 8.58], [9.908, 0.9, 3.712], [6.34, 4.64, 1.833], [1.25, 9.152, 10.09], [4.904, 10.117, 3.923], [3.094, 3.486, 1.408], [3.064, 7.751, 3.273], [6.585, 8.386, 0.737], [4.357, 6.551, 1.461], [9.106, 5.662, 0.346], [7.852, 9.505, 8.949], [0.798, 7.344, 4.448], [7.419, 2.39, 9.527], [4.9, 2.856, 9.48], [0.303, 2.873, 6.395], [7.54, 6.245, 8.306], [4.952, 5.68, 7.978], [3.461, 5.091, 3.525], [1.695, 5.915, 1.788], [9.442, 0.485, 0.968], [0.592, 6.098, 7.773], [8.595, 3.321, 1.85], [0.624, 3.332, 0.542], [1.399, 10.207, 2.171], [5.667, 3.94, 6.015], [2.961, 4.177, 6.51], [5.785, 1.488, 5.888], [6.219, 2.031, 1.504], [6.171, 6.931, 6.122], [6.82, 9.38, 5.521], [5.682, 0.329, 9.801], [2.572, 1.211, 6.733], [9.508, 8.74, 2.757]], "Sc": [[9.15, 2.408, 0.078], [9.668, 9.819, 9.383], [4.272, 5.506, 5.876], [0.016, 4.786, 1.962], [1.306, 4.286, 7.556]], "Si": [[9.319, 2.633, 7.396], [2.264, 7.926, 4.711], [6.696, 2.823, 5.489], [2.183, 10.081, 0.733], [7.015, 7.852, 5.022], [10.065, 10.271, 2.425], [3.09, 6.323, 2.432], [2.815, 9.913, 6.608], [6.439, 9.182, 9.592], [2.117, 2.864, 0.207], [2.764, 3.63, 3.071], [6.036, 1.895, 10.156], [7.019, 3.243, 2.299], [6.116, 6.793, 7.791], [5.458, 10.251, 5.392], [9.628, 7.493, 3.825]], "Ti": [[9.26, 5.98, 8.864], [1.466, 7.627, 8.76]], "Y": [[7.397, 6.488, 1.645], [1.304, 1.744, 4.752], [4.177, 5.12, 10.004], [4.962, 8.8, 2.279], [4.195, 2.62, 7.353]]}}, "structure_relaxed_by_dft": {"cubic_cell_side_angstrom": 10.295, "positions_angstrom": {"O": [[2.184, 9.501, 5.092], [9.173, 6.172, 3.009], [2.693, 6.601, 9.444], [3.271, 2.394, 3.974], [2.504, 3.645, 9.129], [2.206, 1.296, 0.041], [3.623, 9.534, 0.883], [9.501, 3.956, 8.389], [8.634, 7.616, 5.098], [8.017, 2.673, 6.419], [6.962, 2.942, 3.905], [9.664, 1.395, 8.386], [9.818, 7.755, 9.138], [4.425, 9.723, 6.544], [2.053, 8.928, 7.602], [6.494, 7.502, 3.547], [3.119, 7.052, 5.735], [1.174, 3.63, 3.318], [5.651, 8.179, 8.561], [9.885, 0.908, 3.684], [6.376, 4.66, 1.825], [1.242, 9.168, 10.074], [4.915, 10.118, 3.925], [3.104, 3.494, 1.413], [3.077, 7.731, 3.256], [6.559, 8.401, 0.723], [4.335, 6.509, 1.438], [9.098, 5.616, 0.363], [7.836, 9.526, 8.929], [0.801, 7.345, 4.438], [7.431, 2.383, 9.527], [4.916, 2.868, 9.447], [0.314, 2.894, 6.384], [7.513, 6.297, 8.396], [4.948, 5.714, 7.973], [3.472, 5.077, 3.527], [1.659, 5.921, 1.815], [9.432, 0.476, 0.937], [0.624, 6.095, 7.86], [8.593, 3.276, 1.864], [0.618, 3.345, 0.57], [1.389, 10.219, 2.164], [5.652, 3.903, 6.025], [2.988, 4.176, 6.526], [5.797, 1.463, 5.895], [6.183, 2.059, 1.489], [6.208, 6.917, 6.138], [6.833, 9.367, 5.537], [5.672, 0.35, 9.783], [2.544, 1.184, 6.717], [9.493, 8.743, 2.747]], "Sc": [[9.151, 2.42, 0.081], [9.651, 9.829, 9.338], [4.294, 5.473, 5.878], [0.016, 4.744, 2.004], [1.298, 4.3, 7.562]], "Si": [[9.327, 2.65, 7.383], [2.283, 7.908, 4.694], [6.694, 2.801, 5.483], [2.175, 10.093, 0.728], [7.034, 7.847, 5.032], [10.052, 10.277, 2.406], [3.078, 6.297, 2.426], [2.815, 9.894, 6.584], [6.434, 9.202, 9.586], [2.111, 2.879, 0.225], [2.796, 3.609, 3.085], [6.038, 1.909, 10.143], [7.012, 3.243, 2.286], [6.11, 6.83, 7.8], [5.471, 10.228, 5.389], [9.628, 7.504, 3.815]], "Ti": [[9.245, 6.003, 8.914], [1.485, 7.637, 8.798]], "Y": [[7.414, 6.514, 1.664], [1.291, 1.737, 4.718], [4.173, 5.108, 9.995], [4.946, 8.799, 2.281], [4.195, 2.569, 7.335]]}}, "run_times": ["a learned potential's quench at 7 K/ps in LAMMPS, 4 melts to a run, 4 runs (398 to 400 atoms): 2,798 to 2,811 s each on 4 vCPUs (Intel Xeon).", "a learned potential's quench of 6 small cells in LAMMPS (79 atoms): 153 s on 4 vCPUs (Intel Xeon).", "r²SCAN relaxation, 6 runs (79 atoms): 37 to 131 s each on 16 vCPUs (Intel Xeon).", "r²SCAN single point, 6 runs (79 atoms): 7 to 12 s each on 16 vCPUs (Intel Xeon).", "HSE06 single point, 6 runs (79 atoms): 13 to 26 s each on 16 vCPUs (AMD EPYC, Intel Xeon)."]}